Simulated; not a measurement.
{"formula": "PbPa2O6", "space_group": "P-3m1", "property": "effective masses", "method": {"name": "r²SCAN without spin–orbit coupling or phonons, as the bare bands' conductivity masses, averaged over each edge's carriers at 300 K", "program": "The DFT code and BoltzTraP2 26.3.1"}, "notes": ["A carrier's mass is the harmonic mean over directions.", "The distance to the next band is the least at one k-point, among the states within 0.1 eV of the edge.", "Values are capped at 50 mₑ. A heavier mass is only rough, and the interpolation's noise can make it far too light.", "In reality an actinide's 5f bands are much changed by spin–orbit coupling and by correlation, which are left out, so the figures for any edge that is made of them are only a rough guide.", "Coordinates of k are in the reciprocal axes of the conventional cell.", "The remaining notes are on the crystal's structure and ground state.", "Few compounds of Pa have been made, so a missing competing phase is likelier than usual.", "Where empty 5f levels set the gap, that in r²SCAN can be far narrower than a hybrid functional's, and we haven't tested it against measurement.", "With spin–orbit coupling a gap in r²SCAN is usually too narrow, so it needn't be nearer the real one than the gap without."], "caution": "Some of these results are doubtful; see the notes after them.", "structure": {"cell": {"a": 3.921, "c": 9.657}, "sites": [["Pb", "1a", 0, 0, 0], ["Pa", "2d", "1/3", "2/3", 0.3384], ["O", "2c", 0, 0, 0.2936], ["O", "2d", "1/3", "2/3", 0.127], ["O", "2d", "1/3", "2/3", 0.5751]], "relaxed_in": "r²SCAN", "starting_structure": "a guess, made by putting other elements into another crystal's structure, and relaxing or resizing it with learned potentials"}, "values": {"electron_mass_mₑ": 13, "electron_masses_by_direction_mₑ": {"in the ab plane": 9.1, "along c": "over 50"}, "electron_density_of_states_mass_mₑ": 35, "effective_density_of_conduction_states_at_300_K_per_cm3": 5.3e+21, "conduction_bottom_at": "near k = (0.22, 0.22, 0.47)", "distance_to_the_next_conduction_band_eV": 0.0, "hole_mass_mₑ": 2.0, "hole_masses_by_direction_mₑ": {"in the ab plane": 1.6, "along c": 3.5}, "hole_density_of_states_mass_mₑ": 2.9, "effective_density_of_valence_states_at_300_K_per_cm3": 1.2e+20, "valence_top_at": "H", "distance_to_the_next_valence_band_eV": 1.02}, "ground_state": {"method": "r²SCAN", "program": "dft", "energy_above_hull_meV_per_atom": 0, "magnetic_order": "none"}, "notes_on_the_results": {"notes": ["Electrons, whose edge lies at a point near k = (0.22, 0.22, 0.47): 9.05 mₑ in the ab plane and 130 along c, with a harmonic mean of 13.1. Their density-of-states mass, with all bands and valleys, is 35.3 mₑ. At the edge's own wavevector, the next band lies 0.09 eV higher. Among the states within 0.1 eV of the edge, that vertical distance falls to zero."], "on_the_method": {"known_error": "We have no test on bands as narrow as its electrons', whose masses depend strongly on the functional, and whose real carriers often hop as small polarons."}}, "run_times": {"this_property": ["r²SCAN single point with band energies, 2 runs (9 atoms, 72 k-points): 5 s (bands at 1 k-point) and 9 s (bands at 60 k-points) on 4 vCPUs (AMD EPYC).", "r²SCAN single point with band energies, 3 runs (9 atoms, 72 k-points): from 9 s (bands at 320 k-points) to 20 s (bands at 274 k-points) on 16 vCPUs, summing to 39 s.", "BoltzTraP2, band interpolation and Boltzmann transport (9 atoms, 7 bands, 294 irreducible k-points): 9 s on 4 vCPUs (AMD EPYC).", "Together these used 12 vCPU-minutes."]}}